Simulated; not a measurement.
{"formula": "Y(CO3)F", "space_group": "P-62m", "property": "Bader charges", "method": {"name": "r²SCAN, with Bader's analysis of the density", "program": "our DFT code", "known_error": "In our tests on over 100 crystals, our DFT code's and VASP's mean charges of an element differed by 0.01 e in the median, and by about 0.3 e at most, in perchlorates, where our DFT code's match a calculation with all the electrons."}, "notes": ["A Bader charge is not an oxidation state: in a salt it's usually smaller, and in an alloy it also counts how the atoms share the space.", "Our own script averages the atoms' charges, and gives any maximum of the density on a bond between two like atoms of a non-metal or metalloid to those atoms.", "The remaining notes are on the crystal's structure and ground state.", "The gap in r²SCAN is typically 20 to 30% too narrow, by our tests."], "caution": "The crystal's structure or ground state is in some doubt; see the notes after the results.", "structure": {"cell": {"a": 6.873, "c": 4.757}, "sites": [["Y", "3f", 0.3229, 0, 0], ["C", "3g", 0.6036, 0, 0.5], ["O", "3g", 0.4162, 0, 0.5], ["O", "6i", 0.6916, 0, 0.2641], ["F", "1a", 0, 0, 0], ["F", "2c", "1/3", "2/3", 0]], "relaxed_in": "r²SCAN", "starting_structure": "a guess, made by putting other elements into another crystal's structure, and relaxing or resizing it with learned potentials"}, "values": {"mean_charges_e": {"Y": 2.4, "C": 2.4, "O": -1.33, "F": -0.81}, "mean_basin_volumes_Å3": {"Y": 12.0, "C": 2.8, "O": 12.8, "F": 11.7}}, "ground_state": {"method": "r²SCAN", "program": "our DFT code", "energy_above_hull_meV_per_atom": 44, "magnetic_order": "none"}, "notes_on_the_results": {"notes": ["The remaining notes are on the crystal's structure and ground state.", "The crystal lies 44 meV per atom above another structure of this formula, one from our own calculations in space group P-62c."]}, "run_times": {"this_property": ["Our DFT code, r²SCAN single point with Bader charges (18 atoms, 288 k-points): 24 s on 4 vCPUs (AMD EPYC)."]}}